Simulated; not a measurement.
{"solid": "WOCl3", "about": "A crystal that was tested as a rival to conductors in their atomic layer deposition. It may be unstable, or no solid at these temperatures. It was relaxed from a database's structure, with no shaking. No other forms were searched, so this needn't be the lowest or the usual one.", "method": "Plane-wave PAW DFT, with no Hubbard U or spin–orbit coupling. rev-vdW-DF2 made the structures, and the other functionals are single points on those. Each energy had a search for lower electronic states, and is extrapolated to no smearing. optB88-vdW is close kin to rev-vdW-DF2, so their agreement shows little, and RPBE has no dispersion, which leaves layered and molecular crystals strained or unbound. Every functional's thermal terms come from rev-vdW-DF2's harmonic phonons (by phonopy), at a fixed volume, with no electronic, magnetic or configurational entropy. Melting, sublimation and other changes of phase are ignored.", "lab_check": "This sort of solid hasn't been checked against measurements here.", "formation_in_eV_an_atom": {"from": "solid W and O₂ as an ideal gas at 1 bar and Cl₂ as an ideal gas at 1 bar", "static_energy": {"rev-vdW-DF2": -1.409, "r²SCAN+rVV10": -1.485, "optB88-vdW": -1.495, "RPBE": -1.15}, "agreement_on_that": "The methods agree on the sign, and range over 0.35 eV an atom, or 25% of their mean.", "enthalpy_at_298_K": {"rev-vdW-DF2": -1.393, "r²SCAN+rVV10": -1.469, "optB88-vdW": -1.479, "RPBE": -1.134}, "free_energy_at_200_°C": {"rev-vdW-DF2": -1.079, "r²SCAN+rVV10": -1.155, "optB88-vdW": -1.165, "RPBE": -0.82}, "free_energy_at_300_°C": {"rev-vdW-DF2": -1.015, "r²SCAN+rVV10": -1.091, "optB88-vdW": -1.1, "RPBE": -0.756}, "free_energy_at_400_°C": {"rev-vdW-DF2": -0.951, "r²SCAN+rVV10": -1.027, "optB88-vdW": -1.037, "RPBE": -0.692}}, "in_rev-vdW-DF2": {"space_group": "P4_2/mnm (136)", "volume_in_Å³_an_atom": 22.22, "shortest_distances_in_Å": {"Cl–Cl": 3.179, "Cl–O": 3.023, "Cl–W": 2.315, "O–O": 2.751, "O–W": 1.887, "W–W": 2.994}, "structure": {"cell": {"a_Å": 10.863, "b_Å": 10.863, "c_Å": 3.765, "alpha": 90.0, "beta": 90.0, "gamma": 90.0}, "fractional_positions": "W 0.0975 0.0975 0.0000; W 0.5975 0.4025 0.5000; W 0.9025 0.9025 0.0000; W 0.4025 0.5975 0.5000; Cl 0.8988 0.6894 0.0000; Cl 0.6253 0.6253 0.5000; Cl 0.8106 0.3988 0.5000; Cl 0.1253 0.8747 0.0000; Cl 0.3747 0.3747 0.5000; Cl 0.3106 0.1012 0.0000; Cl 0.1012 0.3106 0.0000; Cl 0.3988 0.8106 0.5000; Cl 0.1894 0.6012 0.5000; Cl 0.6012 0.1894 0.5000; Cl 0.6894 0.8988 0.0000; Cl 0.8747 0.1253 0.0000; O 0.5895 0.4105 0.0000; O 0.0895 0.0895 0.5000; O 0.9105 0.9105 0.5000; O 0.4105 0.5895 0.0000"}, "phonons": {"atoms_in_the_supercell": 60, "highest_in_cm⁻¹_with_no_LO–TO_splitting": 962, "zero_point_energy_in_eV_an_atom": 0.045, "entropy_at_298_K_in_J/K_a_mole_of_formula_units": 148.7}}, "Kohn–Sham_gap_in_eV_on_the_k-mesh,_which_can_miss_the_band_edges_or_a_crossing": {"rev-vdW-DF2": 0.21, "r²SCAN+rVV10": 0.41, "optB88-vdW": 0.23, "RPBE": 0.24}, "doubts": ["Some of these results are doubtful; see the notes after them."], "notes_on_the_results": {"doubts": ["1.1% of its modes are imaginary, down to 53i cm⁻¹, so either this structure would distort or the supercell or its k-mesh is too small. They count as 50 cm⁻¹, which makes its entropy doubtful."]}, "run_times": ["rev-vdW-DF2 relaxation of a crystal (20 atoms): 14 s on 16 vCPUs (AMD EPYC).", "rev-vdW-DF2 single point, with a search for lower electronic states (20 atoms): 76 s on 16 vCPUs (Intel Xeon).", "r²SCAN+rVV10 single point, with a search for lower electronic states (20 atoms): 53 s on 16 vCPUs (AMD EPYC).", "optB88-vdW single point, with a search for lower electronic states (20 atoms): 45 s on 16 vCPUs (AMD EPYC).", "RPBE single point, with a search for lower electronic states (20 atoms): 35 s on 16 vCPUs (AMD EPYC).", "rev-vdW-DF2 forces for phonopy's finite displacements, in the DFT code (60 atoms): 101 s on 16 vCPUs (AMD EPYC)."]}